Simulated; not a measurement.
{"reaction": "ZrCl4 + Si2H6 → ZrHCl3 + SiH3SiH2Cl", "what": "Exchange of ligands in the gas: Cl on Zr changes places with H on the Si of Si2H6.", "about": "One reaction of two uncharged molecules in the gas. The first is a precursor for atomic layer or chemical vapour deposition, a fragment of one or the product of its earlier exchanges, and the other a co-reactant, etchant, by-product or radical that it may meet. Such reactions run where doses overlap, and are only analogues of those on a surface. The reaction was listed by rule, so the same pair may react faster in another way, and its molecules may never have been made. Each is taken as a monomer, though some, such as BH3 and many of Al's, dimerise. Formulas show which atoms are joined, and no multiple bonds.", "method": {"program": "PySCF 2.15.1, in Gaussian basis sets with density fitting. Elements beyond Kr have scalar-relativistic core potentials, and lighter ones no relativity.", "search": "The learned potential OrbMol-v2 searched each molecule's shapes, conformers and spins. It sought the path from random guesses with the bonds half made, and by drawing the free molecules together, and followed each saddle down on both sides. Isomers of one complex are taken to interconvert freely.", "structures": "The lowest few forms of each molecule and the lowest path's saddles were relaxed in ωB97X-D3(BJ), in def2-TZVP with def2-SVP on C and H. So were that path's intermediates, and the reactants' complex and the deepest one where the potential binds them by over 34 kJ/mol, in one whole spin. That functional also gave the harmonic vibrations (by finite differences), the dipoles, the Mayer bond orders and the Hirshfeld charges, whose free atoms are spherical, spin-restricted Hartree–Fock ones.", "energies": "Single points on those structures in def2-TZVPD, with no counterpoise correction. ωB97M-V is the main method, and each molecule has the spin that is lowest in it. Open shells are unrestricted, and so is a singlet saddle, pair's complex or molecule with a partly filled d shell, where ωB97X-D3(BJ) finds that lower. Those states were tested for stability only in that functional, from which the others start. The d⁰ molecules of Cr, Ru and Os were tested too, unless a doubt says otherwise, but are taken as open shells only where all four functionals prefer that by 8 kJ/mol or more, since exact exchange favours it. Other singlet molecules are restricted and untested. r²SCAN has no exact exchange, and usually puts barriers too low. Spin–orbit coupling is left out, but for the levels of free O, OH and halogen atoms, which are from separate first-order PBE0 runs in our DFT code.", "CCSD(T)": "On restricted Hartree–Fock orbitals with a frozen core, in def2-TZVPP, plus MP2's change on going to def2-QZVPP. It isn't extrapolated to a complete basis. Transition metals' outer s and p shells, and the d shells of Ga to Br and In to I, are correlated in these valence bases with no counterpoise correction, which overbinds their saddles and complexes (by up to 26 kJ/mol, or 39%, in a few tests in MP2).", "thermal_terms": "Ideal gases at 1 bar, of rigid rotors with unscaled harmonic vibrations, each in one conformer. The entropy of modes under about 100 cm⁻¹ is damped by Grimme's formula. All the methods share these terms.", "rates": "Transition-state theory from the free reactants over each saddle, with Eckart's tunnelling. That is in series with their meeting, as hard spheres 5 Å across, and with the products' parting, by detailed balance with such a meeting (or for a single product, with its falling apart at kT/h). They're forward rates, in the limit of high pressure, with any complex in a steady state. An error of 10 kJ/mol changes one eightfold at 300 °C. The shared entropies' error can be tenfold too, and isn't in the spread."}, "known_errors": ["Against measurements on small molecules, ωB97M-V missed three of our five marks. Its reaction enthalpies are off by 7 kJ/mol on average (8%) in 27 cases with no transition metal, which passed, and by 20 (24%) in 14 with one, which missed. Its 16 rates of abstraction are off threefold on average, which passed. Its 12 other rates are off twentyfold, and their changes between like cases by 106%, which missed. The worst are its only two of transition metals: Ti(NMe2)4 with NH3 is ten million times too slow, for no known reason, and Fe(CO)4 with H2, which changes spin, 20,000 times too fast. Its 20 activation energies are off by 7 kJ/mol (42%), which missed. In that order CCSD(T), which lacks that Ti case, is off by 6%, 16%, elevenfold, eightfold and 21%. Four more cases have no calculated rate. Nearly all the rates are of silanes and germanes, and none is of Mo, W, Ru, Rh or Ir, nor of an exchange between centres, a silylation, an addition to an oxo or a transfer of O.", "In 47 random cases with a rate, most of them small, a separate search from other random starts gave one over ten times higher in 1 (2%), by 300,000 times, and over ten times lower in 2.", "DFT refines only the potential's lowest saddle for a stage, unless that fails. "], "molecules": {"ZrCl4": {"spin": "singlet", "reacting_bonds": ["Zr–Cl 2.31 Å, order 1.12"], "charges_e": ["Zr +0.63"], "dipole_D": 0.01, "symmetry_number": 12}, "Si2H6": {"spin": "singlet", "reacting_bonds": ["Si–H 1.49 Å, order 0.95"], "charges_e": ["Si +0.20"], "dipole_D": 0.0, "symmetry_number": 6}, "ZrHCl3": {"spin": "singlet", "reacting_bonds": ["Zr–H 1.82 Å, order 0.98"], "charges_e": ["Zr +0.64"], "dipole_D": 0.07, "symmetry_number": 3}, "SiH3SiH2Cl": {"spin": "singlet", "reacting_bonds": ["Si–Cl 2.06 Å, order 1.11"], "charges_e": ["Si +0.25"], "dipole_D": 1.44, "symmetry_number": 1}}, "reaction_enthalpy_at_298_K_kJ_mol": {"ωB97M-V": 108.9, "PW6B95-D3(BJ)": 115.7, "PBE0-D3(BJ)": 115.5, "r²SCAN-D4": 121.2, "CCSD(T)": 118.3, "range": "12.3 kJ/mol, 11% of their mean size", "signs": "agree"}, "of_which_zero_point_kJ_mol": -1.9, "reaction_entropy_at_298_K_J_mol_K": 29.5, "ωB97M-V_reaction_free_energy_at_1_bar_kJ_mol": {"100 °C": 97.9, "200 °C": 94.8, "300 °C": 91.8, "400 °C": 88.6}, "paths": [{"whole_spin": "singlet", "tries": 192, "path": "The lowest found. A lower one may exist.", "stages": [{"saddle_between": "the reactants' complex and the products' complex, by descents in DFT", "imaginary_mode_cm-1": "210i", "enthalpy_over_the_free_reactants_at_298_K_kJ_mol": {"ωB97M-V": 108.9, "PW6B95-D3(BJ)": 98.7, "PBE0-D3(BJ)": 100.3, "r²SCAN-D4": 110.7, "CCSD(T)": 111.9, "range": "13.2 kJ/mol, 12% of their mean size", "signs": "agree"}, "of_which_zero_point_kJ_mol": 6.4, "entropy_at_298_K_J_mol_K": -161.6, "parting": ["Zr–Cl 2.57 Å, order 0.53", "Si–H 1.72 Å, order 0.42"], "forming": ["Zr–H 1.93 Å, order 0.48", "Si–Cl 2.28 Å, order 0.71"], "other_bonds_between_the_two": ["Zr–Si 3.18 Å, order 0.21", "Zr–Si 3.34 Å, order 0.12", "Zr–H 2.37 Å, order 0.15"], "charge_on_the_first_reactants_atoms_e": -0.06, "structure_Å": "Zr 0.00 0.00 0.00; Cl -0.49 0.49 2.21; Cl -2.40 0.38 -0.84; Cl 1.88 -1.37 0.17; Cl 0.72 1.97 -1.04; Si -2.17 -1.80 -1.46; H -0.97 -1.65 -0.23; H -2.41 -3.07 -0.72; H -3.44 -1.63 -2.23; Si -0.33 -1.70 -2.85; H -0.61 -1.32 -4.26; H 0.55 -2.88 -2.76; H 0.43 -0.54 -2.27"}], "lowest_complexes_found": [{"what": "the products' complex", "enthalpy_over_the_free_reactants_at_298_K_kJ_mol": {"ωB97M-V": 81.9, "PW6B95-D3(BJ)": 78.5, "PBE0-D3(BJ)": 81.8, "r²SCAN-D4": 95.0, "range": "16.5 kJ/mol, 20% of their mean size", "signs": "agree"}, "entropy_at_298_K_J_mol_K": -153.6, "parting": ["Zr–Cl 2.76 Å, order 0.34", "Si–H 2.43 Å, order 0.07"], "forming": ["Zr–H 1.87 Å, order 0.79", "Si–Cl 2.11 Å, order 0.94"], "other_bonds_between_the_two": ["Zr–Si 3.23 Å, order 0.19", "Zr–H 2.25 Å, order 0.17"], "charge_on_the_first_reactants_atoms_e": -0.1}]}], "rates": {"°C": [100, 200, 300, 400], "log10_rate_constant_cm3_per_molecule_and_s": {"ωB97M-V": [-30.2, -26.8, -24.6, -23.0], "PW6B95-D3(BJ)": [-28.7, -25.7, -23.7, -22.2], "PBE0-D3(BJ)": [-29.0, -25.9, -23.8, -22.4], "r²SCAN-D4": [-30.4, -27.0, -24.8, -23.2], "CCSD(T)": [-30.6, -27.1, -24.9, -23.3], "range": [1.9, 1.4, 1.2, 1.1]}, "ωB97M-V_log10_chance_per_collision": [-20.7, -17.4, -15.2, -13.6], "ωB97M-V_limited_at_300_°C_by": "a saddle", "ωB97M-V_tunnelling_factor_at_the_highest_saddle": [1.0, 1.0, 1.0, 1.0]}, "run_times": ["search over shapes, conformers and spins, with the learned potential OrbMol-v2, 4 runs (5 to 8 atoms): 12 to 16 s each on 4 vCPUs (Intel Xeon).", "ωB97X-D3(BJ) relaxations and vibrations, and single points in four functionals, in PySCF, 2 runs (5 atoms): 91 to 164 s each on 8 vCPUs (AMD EPYC).", "ωB97X-D3(BJ) relaxations and vibrations, and single points in four functionals, in PySCF, 2 runs (8 atoms): 60 to 114 s each on 4 vCPUs (AMD EPYC, Intel Xeon).", "search for a reaction's path, with the learned potential OrbMol-v2, 2 runs (13 atoms): 336 to 395 s each on 16 vCPUs (AMD EPYC).", "ωB97X-D3(BJ) saddle search and vibrations, and single points in four functionals, in PySCF (13 atoms): 4,493 s on 8 vCPUs (AMD EPYC).", "ωB97X-D3(BJ) relaxation of a complex, its vibrations, and single points in four functionals, in PySCF (13 atoms): 1,255 s on 8 vCPUs (AMD EPYC).", "CCSD(T) in a triple-zeta basis, and MP2 in that and a quadruple-zeta one, in PySCF (13 atoms): 3,684 s on 16 vCPUs (AMD EPYC).", "CCSD(T) in a triple-zeta basis, and MP2 in that and a quadruple-zeta one, in PySCF, 2 runs (5 atoms): 118 to 273 s each on 8 vCPUs (AMD EPYC).", "CCSD(T) in a triple-zeta basis, and MP2 in that and a quadruple-zeta one, in PySCF, 2 runs (8 atoms): 59 to 179 s each on 4 vCPUs (AMD EPYC)."]}